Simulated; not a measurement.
{"formula": "AgIn3", "space_group": "Pm-3m", "property": "plasma frequency and Fermi velocity", "method": {"name": "r²SCAN", "program": "The DFT code and BoltzTraP2 26.3.1", "known_error": "In our tests on 28 metals, its plasma frequencies missed the measured ones by 13% in the median and were mostly too high, most of all in the magnets Fe and FeSn, at 1.7 and 2.6 times the measured."}, "notes": ["BoltzTraP2 interpolated the bands from 440 irreducible k-points. The sums over the Fermi surface are at 300 K, without spin–orbit coupling. The plasma frequency is Drude's, unscreened. All electrons are taken to have one mean free path λ, which isn't calculated. Correlations that make electrons heavier are left out."], "structure": {"cell": {"a": 6.718}, "sites": [["Ag", "3c", 0, 0.5, 0.5], ["In", "1a", 0, 0, 0], ["In", "8g", 0.2587, 0.2587, 0.2587]], "relaxed_in": "r²SCAN", "starting_structure": "a guess, made by putting other elements into another crystal's structure, and relaxing or resizing it with learned potentials"}, "values": {"plasma_frequency_eV": 6.71, "rms_fermi_velocity_1e5_m_per_s": 11.1, "resistivity_times_mean_free_path_1e-16_ohm_m2": 12.8}, "ground_state": {"method": "r²SCAN", "program": "dft", "energy_above_hull_meV_per_atom": 7, "magnetic_order": "none"}, "notes_on_the_results": {"notes": ["On their own k-mesh, these sums have 0.35 states per eV and atom at the Fermi level."]}, "run_times": {"this_property": ["r²SCAN single point with band energies, 2 runs (12 atoms, 128 k-points): 15 s (bands at 19 k-points) and 19 s (bands at 40 k-points) on 4 vCPUs (AMD EPYC).", "r²SCAN single point with band energies, 7 runs (12 atoms, 128 k-points): from 7 s (bands at 85 k-points) to 27 s (bands at 320 k-points) on 16 vCPUs (AMD EPYC), summing to 2.3 min.", "BoltzTraP2, band interpolation and Boltzmann transport, 5 runs (12 atoms, 10 bands): from 14 s (19 irreducible k-points) to 27 s (204 irreducible k-points) on 4 vCPUs (Intel Xeon), summing to 1.7 min.", "Together these used 46 vCPU-minutes."]}}